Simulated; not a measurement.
{"title": "Ordered monolayers of R–Si(OH)₃ (R = octyl) on hydroxylated monoclinic HfO₂(-111), with 2.3 terminal OH and 2.3 bridging OH per nm²", "method": "Plane-wave PAW DFT in VASP 6.6.1, at 0 K with no vibrations. rev-vdW-DF2 relaxed the structures, and r²SCAN+rVV10, optB88-vdW and BEEF-vdW are single points on those. The three vdW-DFs use VASP's recommended PAW datasets at 500 eV, and r²SCAN+rVV10 harder ones at 600 eV. The single points have real-space projectors, a dipole correction and on a metal a finer mesh of k-points than the relaxations. Smearing is Gaussian, of 0.15 eV on a metal and otherwise 0.03, and energies are extrapolated to none. At each density, rigid molecules with extended chains were packed from random starts, the learned potential PET-MAD-S with D3 relaxed and varied the best of those, and DFT relaxed the lowest few. The free molecule is the lowest of up to four conformers, with its chain extended. Where a layer seemed to lie too high it had a further start, which was built from a like layer with another tail or on a like face, or came from a longer search on the potential.", "known_errors": "This kind of calculation missed our marks against measured monolayers, each of which was compared at its measured density, or else at the one with the lowest energy per molecule. For 33 layers the change of work function was off by 0.5 to 0.6 eV (69 to 87%, by the functional), mostly too negative, which is about as poor as guessing one value. Only 8 of those were measured from a clean face, and there rev-vdW-DF2 was off by 0.4 eV (56%). The tilts of 22 were off by 23° (109%), mostly too large. The thicknesses of 13 were off by 18%, and the densities of 18 by 19%, both mostly too small. The energies are unchecked. A second, harder search of 55 random layers found a packing over 0.1 eV lower for 3 of them, by up to 0.3 eV (16%). It moved their changes of work function, which depend strongly on the packing, by about 0.14 eV (12%) on average, and by up to 1.6 eV. Finer k-points moved 16 layers' energies by at most 0.02 eV (0.3% on average). The layer is a perfect crystal with at most three molecules in its cell, on a flat face. So small a cell can space the heads unevenly, which overstates a layer's crowding. A real layer has disordered chains, domains and pinholes, and may rebuild the face, as thiolates do on Cu, Ag and Au by binding adatoms. The search started from the stated form of the head, with acidic protons free to move, so another form may be lower. No barrier to forming the layer, or to its falling apart, was calculated. The energies leave out the entropy that a gas loses on binding, and any solvent, so they don't by themselves say which density forms. Its silanols aren't condensed with each other, as a real silane layer's partly are.", "face": {"name": "hydroxylated monoclinic HfO₂(-111), with 2.3 terminal OH and 2.3 bridging OH per nm²", "made": "The slab was cut from the bulk crystal, with 3 trilayers, of which the lowest is held. Water was split on it, at places that were sought with the learned potential PET-MAD and ranked in r²SCAN+rVV10. Its back has the same ending, which is held too. It keeps the lattice constants of r²SCAN+rVV10, and was relaxed again in each layer's own cell.", "caveat": "A terminal OH can lean over to bridge two Hf at almost no change of energy, so an adsorbate can move it. On the like face of ZrO₂ every OH is bridging."}, "molecule": {"formula": "C₈H₂₀O₃Si", "smiles": "O[Si](O)(O)CCCCCCCC", "R": "octyl"}, "equation": "O–H* + R–Si(OH)₃ → O–Si(OH)₂R* + H₂O", "notation": "* marks what is on the face, and a negative energy is downhill from the clean face and the gas. A tilt is from the face's normal, and the thickness runs from the clean face's highest atom to each molecule's highest, both other than H, and is averaged over the cell's molecules. The change of work function is that of the vacuum level over the face, against that under the slab. It leaves out band bending.", "layers": [{"molecules_per_nm²": 4.58, "area_per_molecule_Å²": 21.8, "molecules_in_the_cell": 2, "k_points": "3×3", "energy_of_the_equation_per_molecule_eV": {"rev-vdW-DF2": -1.62, "r²SCAN+rVV10": -1.73, "optB88-vdW": -1.94, "BEEF-vdW": -1.03}, "energy_per_area_in_rev-vdW-DF2_eV_per_nm²": -7.4, "change_of_work_function_eV": {"rev-vdW-DF2": -1.0, "r²SCAN+rVV10": -0.98, "optB88-vdW": -1.0, "BEEF-vdW": -0.96}, "tilt_of_each_tail_degrees": [21, 16], "thickness_Å": 11.0, "gauche_bonds_within_the_cell's_tails": 0, "each_molecule's_bonds_to_the_face_Å": ["Si–O 1.64, O–Hf 2.30, O–Hf 2.31", "Si–O 1.65"], "packings_relaxed_with_the_potential": 80, "DFT's_other_packings_above_it_eV_per_molecule": [0.02, 0.04]}, {"molecules_per_nm²": 2.29, "area_per_molecule_Å²": 43.7, "molecules_in_the_cell": 1, "k_points": "3×3", "energy_of_the_equation_per_molecule_eV": {"rev-vdW-DF2": -2.12, "r²SCAN+rVV10": -2.29, "optB88-vdW": -2.46, "BEEF-vdW": -1.65}, "energy_per_area_in_rev-vdW-DF2_eV_per_nm²": -4.9, "change_of_work_function_eV": {"rev-vdW-DF2": -1.33, "r²SCAN+rVV10": -1.32, "optB88-vdW": -1.33, "BEEF-vdW": -1.3}, "tilt_of_each_tail_degrees": [69], "thickness_Å": 5.1, "gauche_bonds_within_the_cell's_tails": 0, "each_molecule's_bonds_to_the_face_Å": ["Si–O 1.64, O–Hf 2.16"], "packings_relaxed_with_the_potential": 77, "DFT's_other_packings_above_it_eV_per_molecule": [0.19, 0.24, 0.29], "doubts": ["Some of these results are doubtful; see the notes after them."], "notes_on_the_results": {"doubts": ["Protons moved as it relaxed. In each cell the molecules have given 1 to the face, where by the equation they give none. The values are of the relaxed structure.", "Protons have made water of 1 of the face's own O in each cell, which stays in the layer.", "One of the face's O has moved by 1.3 Å under the layer, and the values include that change of the face."]}}], "between_the_densities": {"molecules_per_nm²_with_the_lowest_energy_per_molecule": {"rev-vdW-DF2": 2.29, "r²SCAN+rVV10": 2.29, "optB88-vdW": 2.29, "BEEF-vdW": 2.29}, "one_density_is_within_0.05_eV_of_the_lowest_in_every_method": true, "energy_of_each_added_molecule_eV": {"from 2.29 to 4.58 per nm²": {"rev-vdW-DF2": -1.1, "r²SCAN+rVV10": -1.2, "optB88-vdW": -1.4, "BEEF-vdW": -0.4}}, "note": "An added molecule's energy is a small difference between two layers, which magnifies their errors several times."}, "structure_of_one_layer": {"molecules_per_nm²": 4.58, "cell_Å": [[6.265, 3.678, 0.0], [-5.605, 3.678, 0.0], [0.0, 0.0, 42.0]], "atoms_Å": ["O 0.93 4.41 1.55 held", "H 0.15 4.44 1.00 held", "O -4.04 3.06 2.19 held", "H 1.71 6.00 1.79 held", "O 4.99 4.11 2.72 held", "O -1.43 4.20 2.89 held", "Hf -2.37 2.31 3.26 held", "O 1.74 1.99 3.31 held", "Hf 3.76 2.56 3.47 held", "Hf 0.65 3.84 3.48 held", "O 2.65 4.37 3.53 held", "Hf 0.51 0.41 3.79 held", "O 0.21 5.79 4.19 held", "O -0.56 2.25 4.38 held", "O -3.37 3.20 4.73 held", "O 3.70 2.77 5.43", "O 1.01 3.84 5.80", "O 0.20 0.30 5.95", "Hf -0.12 5.67 6.31", "Hf -0.27 2.29 6.57", "O -1.39 4.09 6.60", "Hf -3.35 3.48 6.75", "O -2.24 1.68 6.68", "Hf 2.77 3.79 6.99", "O 1.77 1.80 7.32", "O 1.63 5.63 7.54", "O 4.53 2.97 7.86", "O -0.28 2.57 8.62", "O -3.03 3.50 8.91", "O 2.41 3.68 9.10", "Hf 1.48 1.65 9.42", "O 0.00 5.03 9.83", "Hf 1.97 5.62 9.77", "Hf 4.46 3.24 9.87", "O -5.37 3.75 9.83", "Hf -1.27 3.47 10.16", "O -2.31 1.59 10.47", "O -2.37 5.34 10.43", "O 0.54 2.39 11.19", "O 1.53 5.49 11.94", "Si 0.07 5.49 12.68", "O -0.79 6.83 12.14", "O -0.97 4.20 12.32", "C 0.30 5.51 14.52", "C -0.96 5.51 15.39", "C -0.62 5.43 16.88", "C -1.84 5.45 17.80", "C -1.45 5.37 19.27", "C -2.63 5.41 20.24", "C -2.21 5.34 21.70", "C -3.39 5.40 22.67", "H -1.73 6.86 12.54", "H -1.94 4.31 12.62", "H 0.93 6.39 14.77", "H 0.93 4.63 14.77", "H -1.56 6.42 15.19", "H -1.62 4.66 15.12", "H -0.04 4.51 17.06", "H 0.05 6.27 17.14", "H -2.51 4.61 17.55", "H -2.43 6.37 17.62", "H -0.87 4.45 19.45", "H -0.76 6.20 19.51", "H -3.32 4.57 20.01", "H -3.22 6.33 20.06", "H -1.51 6.17 21.91", "H -1.63 4.42 21.87", "H -3.05 5.36 23.72", "H -4.08 4.56 22.51", "H -3.96 6.34 22.54", "Si 1.14 2.03 12.68", "O 2.03 0.60 12.73", "O 2.33 3.16 13.02", "C -0.12 1.90 14.06", "C 0.43 1.77 15.49", "C -0.72 1.75 16.51", "C -0.30 1.67 17.97", "C -1.50 1.69 18.93", "C -1.13 1.63 20.41", "C -2.35 1.67 21.33", "C -1.98 1.61 22.82", "H 1.60 -0.28 12.55", "H 2.13 4.07 12.64", "H -0.75 1.02 13.82", "H -0.80 2.76 14.01", "H 1.05 0.87 15.61", "H 1.10 2.62 15.72", "H -1.34 2.66 16.36", "H -1.39 0.90 16.27", "H 0.38 2.51 18.22", "H 0.29 0.75 18.15", "H -2.09 2.61 18.74", "H -2.18 0.85 18.68", "H -0.45 2.46 20.66", "H -0.55 0.70 20.60", "H -3.02 0.82 21.09", "H -2.93 2.58 21.13", "H -2.87 1.63 23.46", "H -1.34 2.46 23.10", "H -1.42 0.69 23.05"]}, "run_times": ["rev-vdW-DF2 relaxation of a molecule in VASP, with the learned potential PET-MAD-S choosing the steps (32 atoms): 605 s on 32 vCPUs (AMD EPYC).", "single points of a molecule in VASP, in rev-vdW-DF2, optB88-vdW, BEEF-vdW (32 atoms): 441 s on 32 vCPUs (AMD EPYC).", "single points of a molecule in VASP, in r²SCAN+rVV10 (32 atoms): 290 s on 32 vCPUs (AMD EPYC).", "rev-vdW-DF2 relaxation of a molecule in VASP, with the learned potential PET-MAD-S choosing the steps (3 atoms): 206 s on 8 vCPUs (AMD EPYC).", "single points of a molecule in VASP, in rev-vdW-DF2, optB88-vdW, BEEF-vdW (3 atoms): 410 s on 8 vCPUs (AMD EPYC).", "single points of a molecule in VASP, in r²SCAN+rVV10 (3 atoms): 295 s on 8 vCPUs (AMD EPYC).", "search over packings with the learned potential PET-MAD-S and D3 (100 atoms): 855 s on 32 vCPUs (AMD EPYC).", "rev-vdW-DF2 relaxation in VASP, with the learned potential PET-MAD-S choosing the steps, 7 runs (71 to 100 atoms): 347 to 1,157 s each on 32 vCPUs (AMD EPYC, Intel Xeon).", "rev-vdW-DF2 relaxation in VASP, with the learned potential PET-MAD-S choosing the steps, 3 runs (42 atoms): 573 to 1,106 s each on 16 vCPUs (AMD EPYC).", "single points in VASP, in rev-vdW-DF2, optB88-vdW, BEEF-vdW, 2 runs (71 to 100 atoms): 612 to 1,163 s each on 32 vCPUs (AMD EPYC).", "single points in VASP, in r²SCAN+rVV10, 3 runs (42 to 100 atoms): 518 to 872 s each on 32 vCPUs (AMD EPYC).", "single points in VASP, in rev-vdW-DF2, with spin, 2 runs (71 to 100 atoms): 323 to 705 s each on 32 vCPUs (AMD EPYC, Intel Xeon).", "single points in VASP, in rev-vdW-DF2, optB88-vdW, BEEF-vdW (42 atoms): 695 s on 16 vCPUs (AMD EPYC).", "search over packings with the learned potential PET-MAD-S and D3 (71 atoms): 732 s on 16 vCPUs (AMD EPYC)."]}